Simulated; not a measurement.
{"film": "amorphous In–Ga–Zn oxide (In:Ga:Zn = 2:1:2)", "defect": "one added O", "series": "Added O atoms in amorphous In–Ga–Zn oxide (In:Ga:Zn = 2:1:2), from site to site", "method": "Plane-wave PAW DFT in our DFT code, at the one k-point (¼, ¼, ¼) and at the film's own fixed lattice. r²SCAN found the structures, with the middle of a smooth cutoff at 330 eV in the searches and then at 540 eV. HSE06, DD-PBE0 and HISS are single points at those structures, at 510 eV. DD-PBE0 has 1/ε∞ = 0.265 of exact exchange, by the film's calculated ε∞, and HISS is a double range-separated hybrid. An even number of electrons was relaxed without spin, and then tested for a lower magnetic state in r²SCAN, but in the hybrids only at a peroxide's saddles with a narrow gap. \"HSE06, relaxed\" is no single point, but has each structure converged again in HSE06. At each charge DFT relaxed starting structures about the site. Where a first round of those gave a form of the wanted sort, with an even number of electrons, a learned potential proposed more. The lowest form of that sort was taken, which needn't be the lowest in the cell. Where hops were searched, it then settled, step by step, into any lower minimum that it reaches with its charge kept, either over less than 0.2 eV or, if that minimum is no hop away, by a way no higher than its lowest hop. The film wasn't annealed about it. At −2 the added O is an oxide ion like the rest, and is taken to be the one that is left over when all O are matched to the perfect film's sites by the least movement. At 0 two O are bonded, as a peroxide. The first starts lay within about 3.5 Å of the chosen O, and were followed wherever they relaxed to. The charge −1, which has one hole within 4.2 Å of the added O, was searched from their forms. A single hole counts as trapped if two atoms have at least 0.45 of its spin in r²SCAN, by Hirshfeld's moments. r²SCAN tends to spread a hole, and to distort the film too little about it. It may find none where a hybrid would, and the hybrids' single points may bind one too weakly. That, or a missed form, would make the correlation energy U too low. So a hole was also relaxed in HSE06 directly, with the metals pushed back from one O near the defect, and the spin set there. It began from r²SCAN's lowest minimum, or from the form with no hole, and r²SCAN's starts may include its result. In \"HSE06, relaxed\", levels and comparisons between sites take the lower of the two forms, unless that hole went over 4.2 Å away. Where it's over 0.1 eV the lower, those comparisons leave out the other methods' values that involve this charge, as a film's means always do. They leave out those values in every method where HSE06's hole didn't stay at the defect, and r²SCAN's lies over 0.2 eV above one that spread or went elsewhere. A hop moves the defect by over 1.5 Å, or changes which anions are bonded to each other. It keeps its charge all the way, and in r²SCAN has a barrier back of at least 0.15 eV. Ways on which the charge leaves for a band weren't aimed at, and don't count. An oxide ion often moves by pushing on the next, so any O within 3 Å of it may make that move. But where the spare's own place moves no more than 1.5 Å, it's called a rearrangement, and isn't ranked among the ion's hops. A peroxide's paths were searched without spin, so a lower one on which its two holes part would be missed. A hop's barrier is r²SCAN's highest saddle over the start, with no zero-point energy or correction for images. Where it has several, those within 0.1 eV of that one were tested too, and some lower ones, as where its prefactor is large. So was every saddle at which a peroxide's bond is over 1.6 Å long, or shared with a third O, as the hybrids raise those. Its rate adds the waiting time over any of them that lengthens the wait by a quarter or more in some method. An untested one may still be the slowest. A rate is along that one way, and counts no time in any minimum but the start. A hop's end may fall further. A single hop may be undone, so these aren't the activation energies of diffusion. Climbing-image nudged elastic bands (NEBs) ran towards the likeliest neighbouring minima. A saddle was sought at each hump, and any that converged was relaxed down both sides, until saddles, or NEBs with no hump, joined the two ends, or a few rounds had run. The lowest hops found are given, with each sort of end in turn. Rates are from harmonic transition-state theory with quantum modes and no thermal expansion, times Skodje and Truhlar's tunnelling factor for a parabolic barrier. A prefactor is one saddle's rate divided by exp(−barrier/kT), so it includes the zero-point energy, which the barrier leaves out. Every method's rate has r²SCAN's prefactor, in which any other mode within 15 cm⁻¹ of zero counts as 15. The modes are the whole cell's, at the lower cutoff. Structures and charges are r²SCAN's. A way that was still unjoined after a few rounds of NEBs was dropped, unless those put it under every joined hop, in which case more were run. In, Ga and Zn count as bonded to O, F or N within 2.65, 2.35 and 2.5 Å, and to Cl within 0.35 more. Two anions are bonded within 2.1 Å, or 2.3 with Cl. A metal's count of O leaves out an added O₂. Its bond to O is broken or made if it passes that length by 0.15 Å on both sides.", "film's_making": "The film is modelled by 7 cubic, periodic and stoichiometric cells of 161 atoms, with no surface and no hydrogen of their own. A learned potential cooled each from a melt, at 10 K/ps from 1,900 to 700 K, at no pressure. 1 more of this film's cells was dropped for beginning to crystallise. r²SCAN relaxed the cells to zero pressure, though a cube keeps a shear stress of about 1 GPa, and aged them: it put a vacancy (neutral, and +2) or a proton at each O, or a hydride beside each metal atom, relaxed, undid that and relaxed again, and kept any form that was over 0.04 eV lower with no O–O or metal–metal bond. A wider search can still find lower ones. A sputtered or ALD film isn't made so, and its structure may differ.", "known_errors": "At 14 sites of seven such defects in two compositions, r²SCAN's search was repeated with about twice the starts and paths. Two, of F and Cl in an O's place, found lower starts and hadn't ended. Of the others' 14 lowest barriers, eight stayed within 0.05 eV, and six fell, by 3 to 23%, so a lower hop is often missed. Converged again in cells four times as large, in r²SCAN at the lower cutoff, 13 barriers moved by 0.06 eV (root mean square; 4% of their mean), and one of them by about 20%. Another, which moves 26 atoms, didn't converge there. At the same structures, 94 r²SCAN barriers, none of them O₂'s, differed in VASP by 0.05 eV (root mean square; 4% of their mean), and the oxide ion's by 9%. Against the RPA at the same structures, 131 barriers of F, Cl, N₂ and the oxide ion differed by 8% in r²SCAN, 4% in HSE06, 5% in DD-PBE0 and 14% in HISS (root mean squares, over their mean of 1.3 eV). But 31 of a peroxide were on average 5% under the RPA's in r²SCAN, and 28% over it in HSE06, 33% in DD-PBE0 and 55% in HISS. These defects' prefactors weren't tested, and nor was the harmonic approximation.", "lab_check": "We know of no measured barrier or rate that is surely this defect's, so these values are unchecked.", "cell": {"atoms": "In28 Ga14 Zn28 O91", "side_Å": 12.62, "film's_density_g/cm³": 6.03}, "site": "cell 3, site 116, an O that was chosen at random, apart from its cell's others", "charges": [{"charge": "−2", "start": {"it_is": "an oxide ion", "its_anions": [{"atom": "O", "its_metals_(and_how_many_O_each_has)": "Ga at 1.87 Å (5 O), Zn at 1.91 Å (5 O), Zn at 2.09 Å (5 O), In at 2.15 Å (5 O)", "Bader_charge_e": -1.31}]}, "other_charges'_lowest_forms,_with_electrons_at_the_conduction_edge": {"0": {"away_Å": 4.8, "over_this_start,_with_that_move_but_no_barrier_eV": {"r²SCAN": 0.89, "HSE06": 1.16, "DD-PBE0": 1.89, "HISS": 1.99, "HSE06, relaxed": 1.23}}, "−1": {"away_Å": 4.6, "over_this_start,_with_that_move_but_no_barrier_eV": {"r²SCAN": 0.93, "HSE06": 1.25, "DD-PBE0": 1.6, "HISS": 1.6, "HSE06, relaxed": 1.29}}}, "search": "68 relaxations at neighbouring places, 72 NEBs and 66 saddles, some of which may be the same", "hops": [{"hop": "the spare oxide ion moves on", "the_spare's_place_moves,_whichever_O_takes_it,_by_Å": 10.14, "saddles_on_the_way": 4, "film's_change": {"furthest_move": "O by 2.11 Å", "move_over_0.5_Å": "6 O, 2 In and 2 Zn", "bonds_broken": "4 In–O, 1 Ga–O and 6 Zn–O", "bonds_made": "7 In–O and 5 Zn–O"}, "saddle": {"its_unstable_mode_moves_most": "O", "moving_O's_metals": "Ga at 1.96 Å (5 O), In at 2.10 Å (6 O), In at 2.24 Å (6 O)", "atoms_within_3.5_Å_of_the_moving_O_xyz": "O 0.00 0.00 0.00; Ga 0.32 0.68 -1.81; In -2.07 -0.33 -0.06; In 1.88 -1.12 0.49; O 1.15 2.17 -0.92; O 0.63 -1.10 -2.32; Zn 0.10 2.56 0.72; O 1.21 -0.50 2.38; Zn -0.30 -2.49 -1.07; O -1.55 0.81 -2.14; O 0.52 -2.72 0.85; O -2.23 -1.00 1.93; In -0.46 -1.82 2.60; O -2.70 1.74 0.41; Zn 2.68 2.06 0.22; O -2.08 -2.71 -0.30", "imaginary_wavenumber_cm⁻¹": 89}, "end": {"it_is": "an oxide ion", "its_anions": [{"atom": "O", "its_metals_(and_how_many_O_each_has)": "Zn at 1.95 Å (5 O), In at 2.12 Å (6 O), In at 2.21 Å (6 O), In at 2.50 Å (7 O)", "Bader_charge_e": -1.26}]}, "end_over_the_start_eV": {"r²SCAN": 0.51, "HSE06": 0.52, "DD-PBE0": 0.52, "HISS": 0.5, "HSE06, relaxed": 0.5}, "barrier_eV": {"r²SCAN": 0.74, "HSE06": 0.79, "DD-PBE0": 0.8, "HISS": 0.86, "HSE06, relaxed": 0.83}, "barrier's_range_across_methods": {"eV": 0.12, "percent_of_their_mean": 15}, "zero-point_change_eV": -0.02, "rates": {"100 °C": {"prefactor_THz": 3.3, "log10_of_the_rate_per_second": {"r²SCAN": 2.6, "HSE06": 1.8, "DD-PBE0": 1.6, "HISS": 0.9, "HSE06, relaxed": 1.3}, "range_in_decades": 1.6}, "250 °C": {"prefactor_THz": 3.2, "log10_of_the_rate_per_second": {"r²SCAN": 5.4, "HSE06": 4.8, "DD-PBE0": 4.8, "HISS": 4.2, "HSE06, relaxed": 4.5}, "range_in_decades": 1.2}, "400 °C": {"prefactor_THz": 3.2, "log10_of_the_rate_per_second": {"r²SCAN": 7.0, "HSE06": 6.6, "DD-PBE0": 6.5, "HISS": 6.1, "HSE06, relaxed": 6.3}, "range_in_decades": 0.9}}}, {"hop": "the spare oxide ion moves on", "the_spare's_place_moves,_whichever_O_takes_it,_by_Å": 2.7, "saddles_on_the_way": 4, "film's_change": {"furthest_move": "O by 1.62 Å", "move_over_0.5_Å": "2 O, 1 In and 2 Zn", "bonds_broken": "2 In–O and 3 Zn–O", "bonds_made": "3 In–O and 2 Zn–O"}, "saddle": {"its_unstable_mode_moves_most": "O", "moving_O's_metals": "Ga at 1.83 Å (5 O), Zn at 1.89 Å (4 O), In at 2.22 Å (6 O), Zn at 2.39 Å (5 O)", "atoms_within_3.5_Å_of_the_moving_O_xyz": "O 0.00 0.00 0.00; Ga -1.07 1.47 -0.24; Zn 0.72 -1.55 -0.79; In 0.66 -0.26 2.10; Zn -1.68 -1.47 0.85; O -1.98 0.50 1.29; O 2.04 -1.28 0.72; O -0.23 2.26 -1.81; O -0.81 -2.77 -0.26; O -0.36 2.77 1.00; O 2.61 1.16 -1.20; O -0.69 -1.81 2.67; O 2.15 1.19 2.42; In 3.38 0.41 0.64; O -2.81 1.87 -0.82", "imaginary_wavenumber_cm⁻¹": 60}, "end": {"it_is": "an oxide ion", "its_anions": [{"atom": "O", "its_metals_(and_how_many_O_each_has)": "Zn at 1.92 Å (4 O), In at 1.99 Å (5 O), Ga at 1.99 Å (5 O), In at 2.62 Å (7 O)", "Bader_charge_e": -1.28}]}, "end_over_the_start_eV": {"r²SCAN": 0.63, "HSE06": 0.67, "DD-PBE0": 0.68, "HISS": 0.7, "HSE06, relaxed": 0.66}, "barrier_eV": {"r²SCAN": 0.78, "HSE06": 0.83, "DD-PBE0": 0.84, "HISS": 0.95, "HSE06, relaxed": 0.83}, "barrier's_range_across_methods": {"eV": 0.17, "percent_of_their_mean": 20}, "zero-point_change_eV": -0.04, "other_saddles_that_slow_it": [{"over_r²SCAN's_highest_eV": {"r²SCAN": -0.04, "HSE06": -0.03, "DD-PBE0": -0.04, "HISS": -0.09}, "imaginary_wavenumber_cm⁻¹": 89, "zero-point_change_eV": -0.02, "prefactor_THz": {"100 °C": 3.3, "250 °C": 3.2, "400 °C": 3.2}}], "rates": {"100 °C": {"prefactor_THz": 4.7, "log10_of_the_rate_per_second": {"r²SCAN": 2.0, "HSE06": 1.3, "DD-PBE0": 1.1, "HISS": -0.2, "HSE06, relaxed": 1.3}, "range_in_decades": 2.2}, "250 °C": {"prefactor_THz": 4.1, "log10_of_the_rate_per_second": {"r²SCAN": 4.9, "HSE06": 4.4, "DD-PBE0": 4.3, "HISS": 3.4, "HSE06, relaxed": 4.4}, "range_in_decades": 1.5}, "400 °C": {"prefactor_THz": 3.9, "log10_of_the_rate_per_second": {"r²SCAN": 6.6, "HSE06": 6.2, "DD-PBE0": 6.1, "HISS": 5.4, "HSE06, relaxed": 6.1}, "range_in_decades": 1.2}}, "notes": ["Its rates count the other saddle given too, while the barrier and the prefactor beside them are those of r²SCAN's highest alone. A height over it is from single points at both saddles, as the search left them, with spin tested only at a narrow gap. Relaxed HSE06 takes HSE06's."]}], "barriers_of_the_other_hops_that_were_found,_in_r²SCAN_at_the_lower_cutoff_eV": [0.91, 0.97, 1.17, 1.34], "notes": ["While its hops were searched, it settled 0.42 eV under the first search's lowest form, in r²SCAN, and they start from there."]}, {"charge": "0", "start": {"it_is": "a peroxide ion", "bonds": ["O–O at 1.479 Å"], "its_anions": [{"atom": "O", "its_metals_(and_how_many_O_each_has)": "Zn at 2.00 Å (4 O), In at 2.14 Å (6 O)", "Bader_charge_e": -0.72}, {"atom": "O", "its_metals_(and_how_many_O_each_has)": "Zn at 1.93 Å (4 O), In at 2.27 Å (6 O)", "Bader_charge_e": -0.69}]}, "other_charges'_lowest_forms,_with_electrons_at_the_conduction_edge": {"−1": {"away_Å": 1.0, "over_this_start,_with_that_move_but_no_barrier_eV": {"r²SCAN": 0.04, "HSE06": 0.09, "DD-PBE0": -0.28, "HISS": -0.39, "HSE06, relaxed": 0.07}}, "−2": {"away_Å": 4.8, "over_this_start,_with_that_move_but_no_barrier_eV": {"r²SCAN": -0.89, "HSE06": -1.16, "DD-PBE0": -1.89, "HISS": -1.99, "HSE06, relaxed": -1.23}}}, "search": "36 relaxations at neighbouring places, 14 NEBs and 18 saddles, some of which may be the same", "hops": [{"hop": "the O–O bond passes to another pair of O", "saddles_on_the_way": 1, "film's_change": {"furthest_move": "O by 1.65 Å", "move_over_0.5_Å": "1 O", "bonds_broken": "2 In–O and 1 Zn–O", "bonds_made": "2 In–O"}, "saddle": {"its_unstable_mode_moves_most": "O", "bonds": ["O–O at 2.079 Å", "O–O at 1.854 Å"], "its_anions": [{"atom": "O", "its_metals_(and_how_many_O_each_has)": "Zn at 1.97 Å (5 O), Zn at 1.99 Å (4 O), In at 2.16 Å (6 O)", "Bader_charge_e": -1.09}, {"atom": "O", "its_metals_(and_how_many_O_each_has)": "In at 2.15 Å (5 O), In at 2.31 Å (6 O), In at 2.36 Å (6 O), In at 2.55 Å (7 O)", "Bader_charge_e": -1.0}, {"atom": "O", "its_metals_(and_how_many_O_each_has)": "In at 2.18 Å (6 O), Zn at 2.26 Å (5 O), In at 2.33 Å (7 O)", "Bader_charge_e": -0.68}], "moving_O's_metals": "In at 2.18 Å (6 O), Zn at 2.26 Å (5 O), In at 2.33 Å (7 O)", "atoms_within_3.5_Å_of_the_moving_O_xyz": "O 0.00 0.00 0.00; O 0.32 -1.13 1.43; O -0.11 1.37 -1.56; In 0.19 1.19 1.82; Zn 1.69 0.60 -1.37; In -0.46 -2.15 -0.77; O 2.33 -1.15 -0.76; O -2.65 1.17 0.04; O -1.41 -1.13 -2.37; In -2.18 0.89 -1.95; O -2.30 -2.18 0.39; O -0.31 3.11 0.83; O 2.34 1.59 1.74; In 2.29 -2.24 0.99; In -1.36 -2.11 2.36", "imaginary_wavenumber_cm⁻¹": 296}, "end": {"it_is": "a peroxide ion", "bonds": ["O–O at 1.504 Å"], "its_anions": [{"atom": "O", "its_metals_(and_how_many_O_each_has)": "In at 2.15 Å (5 O), In at 2.26 Å (6 O), In at 2.52 Å (7 O)", "Bader_charge_e": -0.76}, {"atom": "O", "its_metals_(and_how_many_O_each_has)": "In at 2.12 Å (5 O), In at 2.37 Å (7 O)", "Bader_charge_e": -0.68}]}, "end_over_the_start_eV": {"r²SCAN": 0.46, "HSE06": 0.47, "DD-PBE0": 0.48, "HISS": 0.53}, "barrier_eV": {"r²SCAN": 0.95, "HSE06": 1.33, "DD-PBE0": 1.37, "HISS": 1.67, "HSE06, relaxed": 1.34}, "barrier's_range_across_methods": {"eV": 0.72, "percent_of_their_mean": 54}, "zero-point_change_eV": -0.07, "rates": {"100 °C": {"prefactor_THz": 94.0, "log10_of_the_rate_per_second": {"r²SCAN": 1.2, "HSE06": -4.0, "DD-PBE0": -4.6, "HISS": -8.5, "HSE06, relaxed": -4.1}, "range_in_decades": 9.7}, "250 °C": {"prefactor_THz": 70.0, "log10_of_the_rate_per_second": {"r²SCAN": 4.7, "HSE06": 1.0, "DD-PBE0": 0.6, "HISS": -2.2, "HSE06, relaxed": 1.0}, "range_in_decades": 6.9}, "400 °C": {"prefactor_THz": 62.0, "log10_of_the_rate_per_second": {"r²SCAN": 6.7, "HSE06": 3.8, "DD-PBE0": 3.5, "HISS": 1.3, "HSE06, relaxed": 3.8}, "range_in_decades": 5.4}}, "notes": ["At the end, relaxing in HSE06 led to another structure, with a move of 0.8 Å, so that has no value."]}], "barriers_of_the_other_hops_that_were_found,_in_r²SCAN_at_the_lower_cutoff_eV": [1.33, 1.41, 1.5, 1.54, 1.59, 1.65, 1.66, 1.89], "notes": ["In r²SCAN, HSE06, DD-PBE0, HISS and relaxed HSE06, another charge's lowest form lies under the top of every hop that was found, so it may sooner change its charge in a film that has free electrons. Doing so in place may take more."]}], "note_on_the_runs": "A run of rough relaxations has up to four, with the time of all and the steps of the longest.", "run_times": ["rough r²SCAN relaxations of a search, in our DFT code, 28 runs (162 atoms): 266 to 2,013 s each on 4 vCPUs (AMD EPYC, AMD EPYC 9755, Intel Xeon).", "rough r²SCAN bands, with their saddles and descents, in our DFT code, 86 runs (162 atoms): 168 to 3,978 s each on 4 vCPUs (AMD EPYC, AMD EPYC 9755, Intel Xeon).", "r²SCAN saddle search and single point, in our DFT code, 3 runs (162 atoms): 320 to 466 s each on 8 vCPUs (AMD EPYC, Intel Xeon).", "single points in HSE06, DD-PBE0, HISS, with the search for lower states, in our DFT code, 6 runs (162 atoms): 37 to 57 s each on one H100.", "HSE06 saddle search and single point, in our DFT code, 3 runs (162 atoms): 26 to 50 s each on one H100.", "r²SCAN relaxation and single point, in our DFT code, 3 runs (162 atoms): 236 to 296 s each on 8 vCPUs (AMD EPYC 9755, Intel Xeon).", "HSE06 relaxation and single point, in our DFT code, 3 runs (162 atoms): 21 to 26 s each on one H100.", "the whole cell's rough r²SCAN force constants, by finite differences, in our DFT code, 5 runs (162 atoms): 158 to 198 s each on one H100.", "single points in r²SCAN, HSE06, DD-PBE0, HISS, with the search for lower states, in our DFT code, 2 runs (162 atoms): 38 s each on one H100."]}